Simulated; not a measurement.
{"formula": "CsVPS5", "space_group": "P-1", "property": "Bader charges", "method": {"name": "r²SCAN+rVV10, with Bader's analysis of the density", "program": "our DFT code", "known_error": "In our tests on over 100 crystals, our DFT code's and VASP's mean charges of an element differed by 0.01 e in the median, and by about 0.3 e at most, in perchlorates, where our DFT code's match a calculation with all the electrons."}, "notes": ["Sites are numbered by element in the order of the structure's list, and are given only where an element's atoms differ by 0.05 e or more.", "A Bader charge is not an oxidation state: in a salt it's usually smaller, and in an alloy it also counts how the atoms share the space.", "Our own script averages the atoms' charges, and gives any maximum of the density on a bond between two like atoms of a non-metal or metalloid to those atoms.", "The remaining notes are on the crystal's structure and ground state.", "r²SCAN+rVV10 can choose the wrong magnetic order, or give one to a crystal that really has none."], "caution": "The crystal's structure or ground state is in some doubt; see the notes after the results.", "structure": {"cell": {"a": 6.985, "b": 6.84, "c": 9.088, "alpha": 100.77, "beta": 104.6, "gamma": 92.54}, "sites": [["Cs", "2i", 0.1853, 0.2369, 0.5019], ["V", "2i", 0.2114, 0.9996, 0.0007], ["P", "2i", 0.4019, 0.7901, 0.7314], ["S", "2i", 0.0333, 0.8445, 0.1256], ["S", "2i", 0.193, 0.6824, 0.828], ["S", "2i", 0.3195, 0.7373, 0.5014], ["S", "2i", 0.3346, 0.3159, 0.1715], ["S", "2i", 0.452, 0.089, 0.8408]], "relaxed_in": "r²SCAN+rVV10", "starting_structure": "a guess, made by putting other elements into another crystal's structure, and relaxing or resizing it with learned potentials"}, "values": {"mean_charges_e": {"Cs": 0.83, "V": 1.6, "P": 1.69, "S": -0.82}, "charges_of_unlike_sites_e": {"S1": -0.76, "S2": -0.79, "S3": -0.99, "S4": -0.76, "S5": -0.82}, "mean_basin_volumes_Å3": {"Cs": 35.5, "V": 9.2, "P": 9.8, "S": 30.2}}, "ground_state": {"method": "r²SCAN+rVV10", "program": "our DFT code", "energy_above_hull_meV_per_atom": 7, "magnetic_order": "ferromagnetic", "kind_of_order_is_decided_in_this_method": false}, "notes_on_the_results": {"notes": ["The remaining notes are on the crystal's structure and ground state.", "The crystal's relaxation moved far from the starting structure.", "The magnetic order is undecided, since the lowest states are too close to rank with confidence.", "Calculated moments can open a gap as narrow as this crystal's in one that is really a metal, as r²SCAN's do in TaSe₂, though a real gap may also be wider."]}, "run_times": {"this_property": ["Our DFT code, r²SCAN+rVV10 single point with Bader charges (16 atoms, 112 k-points, spin-polarised): 7.5 min on 16 vCPUs (Intel Xeon)."]}}